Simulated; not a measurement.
{"formula": "Dy2GeAt2", "space_group": "R-3m", "property": "band gap", "method": {"name": "HSE06, without phonons or spin–orbit coupling", "program": "our DFT code", "known_error": "We have no test on a narrow gap among heavy atoms with 4f electrons in the core, and in our tests on 56 compounds of Tl, Pb or Bi, HSE06 without spin–orbit coupling missed the measured gap by 0.5 eV on average, and was usually too wide."}, "notes": ["Real 4f levels can lie within the gap, and absorb light below it.", "The gap with spin–orbit coupling isn't calculated, since our PAW files with 4f electrons in the core are only scalar-relativistic.", "Coordinates of k are in the reciprocal axes of the conventional cell.", "The remaining notes are on the crystal's structure and ground state.", "Nearly all the compounds of At from which the hull is built are copies of like elements' compounds, so a missing competing phase is likelier than usual.", "Dy is calculated as trivalent, with its 4f electrons held in the core, so their moment and levels are left out. Its PAW file is pslibrary's, regenerated with an added f projector that was set by agreement with VASP.", "Spin–orbit coupling, left out unless a result names it, is strong in At. In our r²SCAN tests it raised four astatides' formation energies by 0.2 eV per At atom, lowered KAtF₄'s by as much, and narrowed the astatides' gaps by up to 0.9 eV."], "caution": "Some of these results are doubtful; see the notes after them.", "structure": {"cell": {"a": 4.237, "c": 32.307}, "sites": [["Dy", "6c", 0, 0, 0.3807], ["Ge", "3a", 0, 0, 0], ["At", "6c", 0, 0, 0.2208]], "relaxed_in": "r²SCAN+rVV10", "starting_structure": "a guess, made by putting other elements into another crystal's structure, with its cell estimated from like compounds, by learned potentials and a fit to DFT's volumes"}, "values": {"band_gap_eV": 0.47, "gap_type": "indirect", "valence_top_at": "Γ", "conduction_bottom_at": "zone-boundary point k = (0.5, 0, 0.5)", "least_direct_gap_eV": 0.94, "least_direct_gap_at": "zone-boundary point k = (0.5, 0, 0.5)", "band_gap_with_spin_orbit_eV": null}, "ground_state": {"method": "r²SCAN+rVV10", "program": "our DFT code", "energy_above_hull_meV_per_atom": 0, "band_gap_eV": 0.29, "magnetic_order_without_4f_moments": "none"}, "notes_on_the_results": {"notes": ["Spin–orbit coupling, which is left out, may narrow this gap, or close or invert one so narrow.", "The remaining notes are on the crystal's structure and ground state.", "A further run in VASP shows that spin–orbit coupling may open, close or invert a gap in the ground state."]}, "run_times": {"this_property": ["Our DFT code, HSE06 single point with band energies, 2 runs (5 atoms, 100 k-points): 63 s (bands at 2 k-points) and 2.0 min (bands at 6 k-points) on 16 vCPUs (Intel Xeon)."]}}